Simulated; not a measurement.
{"series": "Core-level shifts of the host's atoms around a guest on a site of O in litharge-type SnO", "what_changes": "the guest and the charge, and with them at times the shape or the kind of site", "about": "These values are gathered from the members' own records, and the series may have further members that aren't given here. A pair of members is compared in the methods that have both. The methods disagree on it if two put it in opposite orders, each by more than any stated margin, and it's otherwise too close to tell if one is within that margin. Signs are counted likewise. A percentage is null where the mean size is within the margin. Agreement between methods doesn't show that they're right.", "quantities": [{"quantity": "the Sn 3d shift of the defect's own Sn, or else of the one whose bonds it changes most, or if our count of bonds finds none, of the one within 5.5 Å that has the largest initial-state shift, against its own site in the perfect crystal (or, if it's on none, the mean of the sites), in eV", "methods_and_checks": ["Each is a ΔSCF shift in VASP, with a whole core hole, on r²SCAN's structure in a cell of 120 sites, and is positive for a higher binding energy. A small v is a vacancy. This method missed its lab check: r²SCAN's shifts of hosts' atoms were a mean 56% off those measured for the same bonds at surfaces, at interfaces and in films, mostly too large at charged defects and too small at neutral ones, and its shifts of guests were 89% off. That of Si–H in silicon had the wrong sign, and no metal's line was checked."], "members": [{"member": "F_O(+1)", "note": "The Sn is on or near a site of its own, 2.4 Å from the nearest part of the defect, and has 3 O at 2.14 to 2.23 Å and 1 F at 2.37 Å.", "r²SCAN": 0.39, "HSE06": 0.4, "PBEsol": 0.37}, {"member": "N_O(-1)", "note": "The Sn is on or near a site of its own, 2.2 Å from the nearest part of the defect, and has 1 N at 2.17 Å and 3 O at 2.27 to 2.28 Å.", "r²SCAN": -0.52, "HSE06": -0.53, "PBEsol": -0.49}], "agreement": {"margin": 0.1, "all methods": {"on_each_member's_sign": {"agree": 2, "disagree": 0}, "on_each_pair's_order": {"agree": 1, "disagree": 0}}, "HSE06 against r²SCAN": {"on_each_member's_sign": {"agree": 2, "disagree": 0}, "on_each_pair's_order": {"agree": 1, "disagree": 0}, "mean_difference": 0.0, "mean_absolute_difference_as_percent_of_the_mean_size": 2.2, "mean_absolute_difference_in_changes_between_members_as_percent_of_their_mean_size": 2.2}, "PBEsol against r²SCAN": {"on_each_member's_sign": {"agree": 2, "disagree": 0}, "on_each_pair's_order": {"agree": 1, "disagree": 0}, "mean_difference": 0.005, "mean_absolute_difference_as_percent_of_the_mean_size": 5.5, "mean_absolute_difference_in_changes_between_members_as_percent_of_their_mean_size": 5.5}}}, {"quantity": "the O 1s shift of any O that is bonded to H, or else of the defect's own O, or else of the one whose bonds it changes most, or if our count of bonds finds none, of the one within 5.5 Å that has the largest initial-state shift, against its own site in the perfect crystal (or, if it's on none, the mean of the sites), in eV", "methods_and_checks": ["Each is a ΔSCF shift in VASP, with a whole core hole, on r²SCAN's structure in a cell of 120 sites, and is positive for a higher binding energy. A small v is a vacancy. This method missed its lab check: r²SCAN's shifts of hosts' atoms were a mean 56% off those measured for the same bonds at surfaces, at interfaces and in films, mostly too large at charged defects and too small at neutral ones, and its shifts of guests were 89% off. That of Si–H in silicon had the wrong sign, and no metal's line was checked."], "members": [{"member": "F_O(+1)", "note": "The O is on or near a site of its own, 3.9 Å from the nearest part of the defect, and has 4 Sn at 2.15 to 2.26 Å. It was chosen for its initial-state shift.", "r²SCAN": 0.33, "HSE06": 0.34, "PBEsol": 0.31}, {"member": "N_O(-1)", "note": "The O is on or near a site of its own, 2.8 Å from the nearest part of the defect, and has 4 Sn at 2.17 to 2.28 Å and 1 N at 2.77 Å. It was chosen for its initial-state shift.", "r²SCAN": -0.31, "HSE06": -0.31, "PBEsol": -0.29}], "agreement": {"margin": 0.1, "all methods": {"on_each_member's_sign": {"agree": 2, "disagree": 0}, "on_each_pair's_order": {"agree": 1, "disagree": 0}}, "HSE06 against r²SCAN": {"on_each_member's_sign": {"agree": 2, "disagree": 0}, "on_each_pair's_order": {"agree": 1, "disagree": 0}, "mean_difference": 0.005, "mean_absolute_difference_as_percent_of_the_mean_size": 1.6, "mean_absolute_difference_in_changes_between_members_as_percent_of_their_mean_size": 1.6}, "PBEsol against r²SCAN": {"on_each_member's_sign": {"agree": 2, "disagree": 0}, "on_each_pair's_order": {"agree": 1, "disagree": 0}, "mean_difference": 0.0, "mean_absolute_difference_as_percent_of_the_mean_size": 6.3, "mean_absolute_difference_in_changes_between_members_as_percent_of_their_mean_size": 6.3}}}]}